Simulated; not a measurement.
{"material": "Fm-3m Rb₂O(110) on Pmc2₁ ScAlN₂(110) [wurtzite (10-10)]", "family": "junctions of semiconductors and insulators", "design": {"substrate": "ScAlN2", "film": "Rb2O", "fit": 1}, "method": "One abrupt interface between two stoichiometric slabs in vacuum, at 0 K, with the film strained to the substrate. Indices are on the axes of each space group's standard setting. Each crystal was relaxed beforehand in r²SCAN+rVV10 in VASP. The learned potential PET-MAD ranked its faces and endings, and with D3 chose the arrangement, and but for magnetic metals and some other magnets set the film's thinning and inner displacements and each slab's far face, which DFT holds as they are. r²SCAN+rVV10 in our DFT code (PAW, 480 eV, dipole correction) relaxed up to 6 Å on each side of the interface, and the same atoms of each slab alone, for up to three pairs of endings. The values are those of the pair with the highest work of separation less the cost of its two cuts, which is the potential's less what the bare slabs gain in DFT. Band edges are those of the unstrained bulk crystals in HSE06, plus any spin–orbit shift from r²SCAN in VASP, lined up by the atoms' potentials in each slab's middle, and followed to the interface along any field there.", "check_against_measurements": {"summary": "The valence offsets were compared with published measurements on 103 pairs, whatever face was measured, and the conduction offsets on 40, many of them derived from measured gaps. They were 0.91 and 0.93 eV off (root mean square). Half of the valence offsets were within 0.38 eV, but 19 missed by over 1 eV, and the worst by 3.9 eV. Sorted afterwards, those with a face that is said to be made neutral by a partly filled plane, or with a warning of a field, did no better than predicting no change, and those with a gap of over 6 eV were about 1.2 eV off. The work and the dipole are unchecked. About a fifth of the library was added after this comparison: most of its magnets, ordered alloys and semimetals, every crystal of over 24 atoms, and those with Pr, Nd or a noble gas.", "properties": {"valence offset": {"bar": "missed, with a mean error in a change of 0.92 eV, against a bar of 0.35 and 1.76 for predicting no change", "least_change_taken_as_resolved": "0.95 eV"}, "conduction offset": {"bar": "missed, with a mean error in a change of 0.70 eV, against a bar of 0.35 and 1.42 for predicting no change", "least_change_taken_as_resolved": "0.95 eV"}}}, "known_limit": "Our DFT code often warns that a k-mesh, which is shifted off Γ, lacks the crystal's symmetry. For 107 bulk crystals with that warning, the HSE06 gaps were within 0.1 eV of VASP's. Its effect on the slabs is untested.", "warnings": ["ScAlN₂ is a small ordered cell, which stands for a crystal whose mixed atoms are usually disordered. Its gap and band edges may differ from a random one's by a few tenths of an eV.", "Nothing tests how far the two crystals would react in time, or whether this interface could be grown. Other faces, endings or oxygen contents can give very different values."], "substrate": {"formula": "ScAlN2", "space_group": "Pmc2_1", "lattice_lengths_A": [3.322, 5.916, 4.934], "face": "(110)", "cells_in_the_ending": 1, "outer_planes_before_relaxing": "ScAlN₂, ScAlN₂ at 1.0 Å, ScAlN₂ at 3.0 Å", "on_the_relaxed_bare_face": "each element's outermost atom lies at a depth of 0.0 Å for Sc, 0.1 Å for N and 0.5 Å for Al", "hse06_gap_eV": 4.21, "r2scan_rvv10_gap_without_spin_orbit_coupling_eV": 3.37, "spin_orbit_coupling_included": false, "bare_ionisation_energy_eV": 5.17, "bare_electron_affinity_eV": 0.96}, "film": {"formula": "Rb2O", "space_group": "Fm-3m", "lattice_lengths_A": [6.706, 6.706, 6.706], "face": "(110)", "cells_in_the_ending": 1, "outer_planes_before_relaxing": "Rb₂O, Rb₂O at 2.4 Å", "on_the_relaxed_bare_face": "each element's outermost atom lies at a depth of 0.0 Å for Rb and 0.3 Å for O", "note": "The lattice lengths are the unstrained crystal's, and the bare levels the strained film's.", "hse06_gap_eV": 2.75, "r2scan_rvv10_gap_without_spin_orbit_coupling_eV": 1.77, "spin_orbit_coupling_included": true, "bare_ionisation_energy_eV": 3.19, "bare_electron_affinity_eV": 0.44}, "fit": "1 cell of Rb₂O(110) on 1 of ScAlN₂(110), with [1-10] along [001], in 33.5 Å² and 80 atoms; the film is strained by +4.0% and +1.2% in the plane and −3.0% along its normal", "values": {"valence_offset_eV": -0.04, "conduction_offset_eV": -1.5, "work_of_separation_J_per_m2": 2.0, "shortest_distance_across_A": 1.99, "interface_dipole_eV": -2.02, "alignment": "between types I and II, as the two valence edges are nearly level"}, "standard_errors": {}, "definitions": {"valence_offset_eV": "The film's valence edge less the substrate's.", "conduction_offset_eV": "The film's conduction edge less the substrate's.", "work_of_separation_J_per_m2": "The energy to part the interface into two relaxed slabs, with the film still strained.", "shortest_distance_across_A": "The shortest distance between an atom of the substrate and one of the film.", "interface_dipole_eV": "How far joining raises the film's levels against the substrate's, from where a common vacuum level puts them."}, "search": ["the learned potential PET-MAD, with D3's dispersion, relaxed 32 placings, and has a work of separation of 2.11 J/m² for this one", "ScAlN₂ ends, before relaxing and in one cell of its face, in ScAlN₂, ScAlN₂ at 1.0 Å, ScAlN₂ at 3.0 Å", "Rb₂O ends, before relaxing and in one cell of its face, in Rb₂O, Rb₂O at 2.4 Å", "ScAlN₂'s indices are on its ordered cell's axes, and its (110) is the (10-10) face of its parent wurtzite"], "other_endings": [], "bonding": "shortest distance across 1.99 Å (O–Sc, the film's atom first); contacts within 1.17 times their covalent radii and 0.7 Å of both atoms' shortest: O–Sc 3.0 per nm² at 1.99 Å, Rb–N 11.9 per nm² at 2.85–3.05 Å, Rb–Al 3.0 per nm² at 3.23 Å, Rb–Sc 3.0 per nm² at 3.31 Å", "structure": {"cell_A": [[4.934, 0.0, 0.0], [0.0, 6.784, 0.0], [0.0, 0.0, 50.4]], "symbols": "N Sc Al N N Al Sc N N Sc Al N N Al Sc N N Sc Al N N Al Sc N N Sc Al N N Al Sc N N Sc Al N N Al Sc N N Sc Al N N Al Sc N N Sc Al N N Al Sc N Rb Rb O Rb Rb O Rb Rb O Rb Rb O Rb Rb O Rb Rb O Rb Rb O Rb Rb O", "substrate_atoms": 56, "positions_from_the_learned_potential_A": [[4.5, 4.73, 6.9], [2.52, 4.68, 6.74], [2.67, 1.22, 7.22], [4.4, 1.12, 6.86], [1.93, 6.41, 7.68], [0.04, 6.36, 7.71], [4.92, 2.88, 7.73], [2.16, 2.9, 7.84], [4.61, 6.38, 9.67], [2.46, 6.29, 9.7], [2.57, 2.87, 9.76], [4.44, 2.75, 9.76], [1.97, 1.3, 10.57], [0.08, 1.21, 10.64], [4.92, 4.52, 10.68], [2.16, 4.48, 10.72], [4.63, 1.23, 12.54], [2.46, 1.18, 12.56], [2.56, 4.5, 12.61], [4.44, 4.39, 12.67], [1.97, 2.95, 13.48], [0.09, 2.85, 13.53], [4.93, 6.16, 13.58], [2.16, 6.12, 13.6], [4.63, 2.85, 15.44], [2.46, 2.81, 15.46], [2.56, 6.12, 15.51], [4.44, 6.02, 15.56], [1.97, 4.58, 16.37], [0.09, 4.47, 16.43], [4.93, 1.0, 16.48], [2.16, 0.96, 16.5], [4.63, 4.48, 18.33], [2.46, 4.44, 18.36], [2.56, 0.96, 18.4], [4.44, 0.86, 18.46], [1.97, 6.2, 19.27], [0.09, 6.1, 19.33], [4.93, 2.63, 19.37], [2.16, 2.59, 19.4], [4.62, 6.11, 21.21], [2.45, 6.06, 21.25], [2.55, 2.6, 21.29], [4.44, 2.52, 21.38], [1.96, 1.05, 22.14], [0.09, 0.93, 22.18], [4.92, 4.31, 22.27], [2.14, 4.2, 22.27], [4.64, 0.91, 24.09], [2.48, 0.89, 24.13], [2.53, 4.24, 24.19], [4.41, 4.16, 24.3], [1.96, 2.67, 25.14], [0.23, 2.56, 24.66], [0.04, 5.92, 25.37], [2.11, 5.86, 25.02], [4.89, 0.93, 43.65], [4.88, 4.16, 43.66], [2.41, 2.54, 43.3], [2.41, 4.26, 41.23], [2.41, 0.81, 41.23], [4.88, 5.93, 41.42], [4.88, 0.84, 38.94], [4.88, 4.23, 38.94], [2.42, 2.54, 38.94], [2.42, 4.24, 36.64], [2.41, 0.84, 36.64], [4.88, 5.93, 36.64], [4.88, 0.84, 34.34], [4.88, 4.23, 34.34], [2.42, 2.54, 34.34], [2.42, 4.24, 32.04], [2.41, 0.84, 32.05], [4.88, 5.93, 32.04], [4.87, 0.9, 29.74], [4.89, 4.25, 29.72], [2.41, 2.55, 29.82], [2.45, 4.3, 27.41], [2.39, 0.86, 27.44], [4.83, 6.02, 27.34]], "relaxed_positions_A": [[4.5, 4.73, 6.9], [2.52, 4.68, 6.74], [2.67, 1.22, 7.22], [4.4, 1.12, 6.86], [1.93, 6.41, 7.68], [0.04, 6.36, 7.71], [4.92, 2.88, 7.73], [2.16, 2.9, 7.84], [4.61, 6.38, 9.67], [2.46, 6.29, 9.7], [2.57, 2.87, 9.76], [4.44, 2.75, 9.76], [1.97, 1.3, 10.57], [0.08, 1.21, 10.64], [4.92, 4.52, 10.68], [2.16, 4.48, 10.72], [4.63, 1.23, 12.54], [2.46, 1.18, 12.56], [2.56, 4.5, 12.61], [4.44, 4.39, 12.67], [1.97, 2.95, 13.48], [0.09, 2.85, 13.53], [4.93, 6.16, 13.58], [2.16, 6.12, 13.6], [4.63, 2.85, 15.44], [2.46, 2.81, 15.46], [2.56, 6.12, 15.51], [4.44, 6.02, 15.56], [1.97, 4.58, 16.37], [0.09, 4.47, 16.43], [4.93, 1.0, 16.48], [2.16, 0.96, 16.5], [4.63, 4.48, 18.33], [2.46, 4.44, 18.36], [2.56, 0.96, 18.4], [4.44, 0.86, 18.46], [1.97, 6.2, 19.27], [0.09, 6.1, 19.33], [4.93, 2.63, 19.37], [2.16, 2.59, 19.4], [4.61, 6.1, 21.21], [2.45, 6.06, 21.26], [2.56, 2.59, 21.29], [4.45, 2.51, 21.37], [1.97, 1.04, 22.14], [0.1, 0.93, 22.18], [4.91, 4.3, 22.28], [2.14, 4.19, 22.27], [4.63, 0.91, 24.09], [2.48, 0.88, 24.14], [2.53, 4.23, 24.19], [4.41, 4.15, 24.3], [1.95, 2.66, 25.14], [0.22, 2.56, 24.69], [0.04, 5.92, 25.36], [2.11, 5.86, 25.0], [4.9, 0.94, 43.64], [4.88, 4.16, 43.65], [2.42, 2.54, 43.29], [2.42, 4.27, 41.22], [2.42, 0.82, 41.22], [4.88, 5.94, 41.41], [4.89, 0.85, 38.93], [4.89, 4.24, 38.93], [2.42, 2.54, 38.93], [2.42, 4.24, 36.63], [2.42, 0.84, 36.63], [4.89, 5.94, 36.63], [4.89, 0.85, 34.34], [4.89, 4.24, 34.34], [2.42, 2.54, 34.34], [2.42, 4.24, 32.04], [2.42, 0.84, 32.04], [4.89, 5.94, 32.04], [4.88, 0.91, 29.74], [4.9, 4.26, 29.72], [2.42, 2.55, 29.81], [2.46, 4.3, 27.42], [2.4, 0.86, 27.45], [4.85, 6.03, 27.34]], "largest_force_eV_per_A": 0.039}, "run_times": ["structure search with the learned potential PET-MAD and D3 (80 atoms): 194 s on 16 vCPUs (AMD EPYC).", "r²SCAN+rVV10 potentials and edges of a bulk crystal in our DFT code, 2 runs (3 to 8 atoms): 4 to 9 s each on 16 vCPUs (AMD EPYC, Intel Xeon).", "HSE06 band edges of a bulk crystal in our DFT code, 2 runs (3 to 8 atoms): 5 s each on 16 vCPUs (AMD EPYC).", "r²SCAN+rVV10 relaxation of a slab in our DFT code, 3 runs (24 to 80 atoms): 24 to 151 s each on 16 vCPUs (AMD EPYC, Intel Xeon).", "r²SCAN+rVV10 single point of a slab in our DFT code, 3 runs (24 to 80 atoms): 11 to 78 s each on 16 vCPUs (AMD EPYC, Intel Xeon)."]}